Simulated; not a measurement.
{"series": "Thermal ALD on PtSi(011) from Pt(acac)2", "what_changes": "the co-reactant", "about": "These values are gathered from the members' own records, and the series may have further members that aren't given here. A pair of members is compared in the methods that have both. The methods disagree on it if two put it in opposite orders, each by more than any stated margin, and it's otherwise too close to tell if one is within that margin. Signs are counted likewise. A percentage is null where the mean size is within the margin. Agreement between methods doesn't show that they're right.", "quantities": [{"quantity": "the lowest temperature at which the film grows, limited or not, in K", "methods_and_checks": ["Our own mean-field simulations of thermal ALD on one face of the film, every 25 °C from 50 to 650 °C, with rate constants from plane-wave DFT: rev-vdW-DF2's structures and vibrations, and each functional's single points. Doses are 10 Pa of the precursor for 2 s and 100 Pa of each co-reactant for 10 s. optB88-vdW is close kin to rev-vdW-DF2, and RPBE has no dispersion, which can give a molecule a false barrier to landing. The model has only the film's own surface and buries free carbon only where a quantity says so, so it can miss the decomposition that ends a real window. It assumes that by-products never return, so that an uphill cycle can run, that a dose of Si or B limits itself, and that just one layer of a compound film can react in a cycle, and mixes freely. It also assumes that H and a co-reactant's own species don't crowd the precursor's, though in DFT's layers they do. Many windows rest on that, so a note gives rev-vdW-DF2's value with shared crowding where it differs. Each cycle has its own list of steps, whose choice can change a carbon-bearing precursor's growth hundreds of times, and decide whether there is any. A full layer can jam, since a step's products need their whole size in it, which can give a false lack of growth. Growth can be very sensitive to those sizes: making one residue 7% smaller cut one cycle's a hundredfold, and giving fragments that differ only in H their own sizes, in place of one, moved some onsets by over 200 K, in several functionals alike. Growth counts as the film's where it's near its composition, the precursor doesn't go on depositing with its residues, and no one foreign solid stays favoured, with over one atom a nm² of its foreign elements on the face, through all the doses (in unlimited growth, the precursor's) of the last cycle, or of most of the last ones where they swing. One usually is after some dose, so a real film may be impure. Growth doesn't count as self-limited where a longer dose of the precursor, or of a co-reactant with Al or Zn, was found to raise the deposit steeply, to several layers. All four functionals put every checked deposition from a halide, a carbonyl or RuO4 too far uphill, by about half of its enthalpy's mean size, so a lack of growth, or etching, may be false even where they agree. This model missed our pass mark against published processes (70% of each outcome right, and temperatures within 50 K, better than guessing their median and 75% in order). So did an earlier version, whose cases guided its changes. It ran at its own doses, on flat faces, and is fitted to no case, but wasn't built blind to any. Growth counted, self-limited or not, at any temperature that the paper tried, unless one foreign solid stayed favoured. The figures are rev-vdW-DF2's. Its new cases are too few for a pass. Of 6 processes that grew the metal, it grew it in 3, but all of those are just old cases with one more dose. In 6 that grew an oxide or a nitride, it grew no metal, but nothing else either. For 7 precursors, its temperatures of decomposition were a mean 219 K from the published ones (42% of the absolute temperature; +162 K with its sign), or 120 K (23%; +40 K) if their carbon can become graphite, against 85 K for guessing their median. Many of the published ones are only upper bounds, and one is disputed. On the old cases, which are no test of the changes, it grew the metal in 19 of the 24 that did (RPBE in 4, and rev-vdW-DF2 in 2 if every adsorbate crowds every other), and wrongly in 3 of the 11 that didn't. It was off by 78 K (16%; +58 K) in 18 lowest reported temperatures of growth, against 47 K for guessing, and by 267 K (50%; +255 K) in 8 of decomposition, or 126 K (24%; +37 K) with graphite, against 86 K. Temperatures outside 50 to 650 °C count as those ends, and without graphite 9 of the 15 precursors didn't decompose below 650 °C. Most of the processes that grew the metal burn the ligands of Ru, Rh or Ir, and none confirms the model's growth from a chloride, or of a silicide or an aluminide. The model also missed our pass mark on published processes for Co, Cu, Ni, Pt, W and four nitrides, with no silicide or aluminide among them. They were listed beforehand, but the model was then changed after runs on closely related cycles, and a few weren't calculated. In rev-vdW-DF2 it grew the metal in 13 of 15 that did (7 if every adsorbate crowds every other, and 4 in RPBE), though two of those were only a Cu precursor's own decomposition. The count stayed at 13 until more of nitrogen's steps were added, which made it 14, but that came after these results had been seen, so the gain is no test. It grew the metal in just 2 of 12 more that had been set aside as poorer tests. It grew a conducting nitride in 2 of 10 that did, and only from 450 °C. Of 28 that gave an oxide, another nitride or nothing, it wrongly grew the conductor in 11 (4 with that crowding), and nothing in 14. With O₂ or O₃ as the only co-reactant, all 12 processes of Co, Cu, Ni and W really gave oxides, but it gave the metal in 7. It was off by a mean 122 K (23% of the absolute temperature; +89 K with its sign) in 11 lowest reported temperatures of growth, most of all on the nitrides, against 79 K for guessing their median. In 11 temperatures of decomposition, many only bounds and none on Cu or Ni, it was off by 264 K (51%; +264 K), or 135 K (26%; +84 K) with graphite, against 66 K. Those figures count as 650 °C the 2 that didn't grow below that, and the 7 that didn't decompose (1 with graphite)."], "members": [{"member": "Si2Cl6 and then H2", "note": "None up to 923 K in optB88-vdW and RPBE. With shared crowding, none. The cycles already deposit from 723 K in optB88-vdW (solid SiO2), and only the favouring of that solid keeps this from counting. How much of it would form wasn't calculated. At 550 to 625 °C in rev-vdW-DF2; 625 to 650 °C in r²SCAN+rVV10 the deposit's ratio of Si to Pt is over an eighth off 1, so some or all of it is another silicide or the metal, though it counts as PtSi. The precursor's carbon has no sink in the model's main runs, so any that stays shuts the face, and limits the growth by assumption. A lack of deposition by the precursor alone, or a window's upper end, is therefore no sign that it's stable. In the other limit, if its carbon can also become graphite with no barrier, which may be too easy, the precursor alone still stops up to 650 °C in rev-vdW-DF2. Other residues, or fragments that don't reach bare C, can still shut the face, so that is no sign of stability either. At 300 °C in rev-vdW-DF2, where no growth is given, Pt starts to deposit within 200 more cycles, though perhaps not as the pure film. A functional was run so long at one temperature at most, so growth may start late at others too. Near or below the simulated amounts of Pt* and O*, DFT's layers rebuild the face or react, so their saturation is unsure, and a real face may go on reacting.", "rev-vdW-DF2": 823.0, "r²SCAN+rVV10": 898.0}, {"member": "Si2H6", "note": "None up to 923 K in rev-vdW-DF2, r²SCAN+rVV10, optB88-vdW and RPBE. The precursor's carbon has no sink in the model's main runs, so any that stays shuts the face, and limits the growth by assumption. A lack of deposition by the precursor alone, or a window's upper end, is therefore no sign that it's stable. In the other limit, if its carbon can also become graphite with no barrier, which may be too easy, the precursor alone still stops up to 650 °C in rev-vdW-DF2. Other residues, or fragments that don't reach bare C, can still shut the face, so that is no sign of stability either. Near or below the simulated amounts of O* and Si*, DFT's layers rebuild the face or react, so their saturation is unsure, and a real face may go on reacting."}, {"member": "Si3H8", "note": "None up to 923 K in rev-vdW-DF2, r²SCAN+rVV10, optB88-vdW and RPBE. The precursor's carbon has no sink in the model's main runs, so any that stays shuts the face, and limits the growth by assumption. A lack of deposition by the precursor alone, or a window's upper end, is therefore no sign that it's stable. In the other limit, if its carbon can also become graphite with no barrier, which may be too easy, the precursor alone still stops up to 650 °C in rev-vdW-DF2. Other residues, or fragments that don't reach bare C, can still shut the face, so that is no sign of stability either. Near or below the simulated amounts of O* and Si*, DFT's layers rebuild the face or react, so their saturation is unsure, and a real face may go on reacting."}, {"member": "SiCl4 and then H2", "note": "None up to 923 K in rev-vdW-DF2, r²SCAN+rVV10, optB88-vdW and RPBE. The cycles already deposit from 723 K in optB88-vdW (solid SiO2), and only the favouring of that solid keeps this from counting. How much of it would form wasn't calculated. The precursor's carbon has no sink in the model's main runs, so any that stays shuts the face, and limits the growth by assumption. A lack of deposition by the precursor alone, or a window's upper end, is therefore no sign that it's stable. In the other limit, if its carbon can also become graphite with no barrier, which may be too easy, the precursor alone still stops up to 650 °C in rev-vdW-DF2. Other residues, or fragments that don't reach bare C, can still shut the face, so that is no sign of stability either. At 300 °C in rev-vdW-DF2, where no growth is given, Pt starts to deposit within 200 more cycles, though perhaps not as the pure film. A functional was run so long at one temperature at most, so growth may start late at others too. Near or below the simulated amounts of Pt* and O*, DFT's layers rebuild the face or react, so their saturation is unsure, and a real face may go on reacting."}, {"member": "SiH2Cl2", "note": "None up to 923 K in rev-vdW-DF2, r²SCAN+rVV10, optB88-vdW and RPBE. The cycles already deposit from 748 K in rev-vdW-DF2 (solid SiO2), and only the favouring of that solid keeps this from counting. How much of it would form wasn't calculated. The precursor's carbon has no sink in the model's main runs, so any that stays shuts the face, and limits the growth by assumption. A lack of deposition by the precursor alone, or a window's upper end, is therefore no sign that it's stable. In the other limit, if its carbon can also become graphite with no barrier, which may be too easy, the precursor alone still stops up to 650 °C in rev-vdW-DF2. Other residues, or fragments that don't reach bare C, can still shut the face, so that is no sign of stability either. Near or below the simulated amounts of O*, DFT's layers rebuild the face or react, so their saturation is unsure, and a real face may go on reacting."}, {"member": "SiH2I2", "note": "None up to 923 K in rev-vdW-DF2, r²SCAN+rVV10, optB88-vdW and RPBE. The precursor's carbon has no sink in the model's main runs, so any that stays shuts the face, and limits the growth by assumption. A lack of deposition by the precursor alone, or a window's upper end, is therefore no sign that it's stable. In the other limit, if its carbon can also become graphite with no barrier, which may be too easy, the precursor alone still stops up to 650 °C in rev-vdW-DF2. Other residues, or fragments that don't reach bare C, can still shut the face, so that is no sign of stability either. Near or below the simulated amounts of O* and Si*, DFT's layers rebuild the face or react, so their saturation is unsure, and a real face may go on reacting."}, {"member": "SiH3CH3", "note": "None up to 923 K in rev-vdW-DF2, r²SCAN+rVV10, optB88-vdW and RPBE. The precursor's carbon has no sink in the model's main runs, so any that stays shuts the face, and limits the growth by assumption. A lack of deposition by the precursor alone, or a window's upper end, is therefore no sign that it's stable. In the other limit, if its carbon can also become graphite with no barrier, which may be too easy, the precursor alone still stops up to 650 °C in rev-vdW-DF2. Other residues, or fragments that don't reach bare C, can still shut the face, so that is no sign of stability either. Near or below the simulated amounts of O* and Si*, DFT's layers rebuild the face or react, so their saturation is unsure, and a real face may go on reacting."}, {"member": "SiH3Cl", "note": "None up to 923 K in rev-vdW-DF2, r²SCAN+rVV10, optB88-vdW and RPBE. The precursor's carbon has no sink in the model's main runs, so any that stays shuts the face, and limits the growth by assumption. A lack of deposition by the precursor alone, or a window's upper end, is therefore no sign that it's stable. In the other limit, if its carbon can also become graphite with no barrier, which may be too easy, the precursor alone still stops up to 650 °C in rev-vdW-DF2. Other residues, or fragments that don't reach bare C, can still shut the face, so that is no sign of stability either. Near or below the simulated amounts of O* and Si*, DFT's layers rebuild the face or react, so their saturation is unsure, and a real face may go on reacting."}, {"member": "SiH3N(CH3)2", "note": "None up to 923 K in rev-vdW-DF2, r²SCAN+rVV10, optB88-vdW and RPBE. The precursor's carbon has no sink in the model's main runs, so any that stays shuts the face, and limits the growth by assumption. A lack of deposition by the precursor alone, or a window's upper end, is therefore no sign that it's stable. In the other limit, if its carbon can also become graphite with no barrier, which may be too easy, the precursor alone still stops up to 650 °C in rev-vdW-DF2. Other residues, or fragments that don't reach bare C, can still shut the face, so that is no sign of stability either. Near or below the simulated amounts of O* and Si*, DFT's layers rebuild the face or react, so their saturation is unsure, and a real face may go on reacting."}, {"member": "SiH4", "note": "None up to 923 K in rev-vdW-DF2, r²SCAN+rVV10, optB88-vdW and RPBE. The precursor's carbon has no sink in the model's main runs, so any that stays shuts the face, and limits the growth by assumption. A lack of deposition by the precursor alone, or a window's upper end, is therefore no sign that it's stable. In the other limit, if its carbon can also become graphite with no barrier, which may be too easy, the precursor alone still stops up to 650 °C in rev-vdW-DF2. Other residues, or fragments that don't reach bare C, can still shut the face, so that is no sign of stability either. Near or below the simulated amounts of O* and Si*, DFT's layers rebuild the face or react, so their saturation is unsure, and a real face may go on reacting."}, {"member": "SiH4 and then H2", "note": "None up to 923 K in RPBE. With shared crowding, 773 K. The cycles already deposit from 573 K in rev-vdW-DF2 (solid SiO2), 623 K in r²SCAN+rVV10 (solid SiO2) and 723 K in optB88-vdW (solid SiO2), and only the favouring of that solid keeps this from counting. How much of it would form wasn't calculated. The precursor's carbon has no sink in the model's main runs, so any that stays shuts the face, and limits the growth by assumption. A lack of deposition by the precursor alone, or a window's upper end, is therefore no sign that it's stable. In the other limit, if its carbon can also become graphite with no barrier, which may be too easy, the precursor alone still stops up to 650 °C in rev-vdW-DF2. Other residues, or fragments that don't reach bare C, can still shut the face, so that is no sign of stability either. Near or below the simulated amounts of O* and Si*, DFT's layers rebuild the face or react, so their saturation is unsure, and a real face may go on reacting.", "rev-vdW-DF2": 748.0, "r²SCAN+rVV10": 823.0, "optB88-vdW": 923.0}, {"member": "SiHCl3 and then H2", "note": "None up to 923 K in rev-vdW-DF2, r²SCAN+rVV10, optB88-vdW and RPBE. The precursor's carbon has no sink in the model's main runs, so any that stays shuts the face, and limits the growth by assumption. A lack of deposition by the precursor alone, or a window's upper end, is therefore no sign that it's stable. In the other limit, if its carbon can also become graphite with no barrier, which may be too easy, the precursor alone still stops up to 650 °C in rev-vdW-DF2. Other residues, or fragments that don't reach bare C, can still shut the face, so that is no sign of stability either. At 300 °C in rev-vdW-DF2, where no growth is given, Pt starts to deposit within 200 more cycles, though perhaps not as the pure film. A functional was run so long at one temperature at most, so growth may start late at others too. Near or below the simulated amounts of Pt* and O*, DFT's layers rebuild the face or react, so their saturation is unsure, and a real face may go on reacting."}], "agreement": {"margin": 25.0, "all methods": {"on_each_member's_sign": {"agree": 2, "disagree": 0}, "on_each_pair's_order": {"agree": 1, "disagree": 0}}, "r²SCAN+rVV10 against rev-vdW-DF2": {"on_each_member's_sign": {"agree": 2, "disagree": 0}, "on_each_pair's_order": {"agree": 1, "disagree": 0}, "mean_difference": 75.0, "mean_absolute_difference_as_percent_of_the_mean_size": 9.5, "mean_absolute_difference_in_changes_between_members_as_percent_of_their_mean_size": 0.0}}}, {"quantity": "the width of the film's window of self-limited growth up to 400 °C, in K (25 for each temperature in it)", "methods_and_checks": ["Our own mean-field simulations of thermal ALD on one face of the film, every 25 °C from 50 to 650 °C, with rate constants from plane-wave DFT: rev-vdW-DF2's structures and vibrations, and each functional's single points. Doses are 10 Pa of the precursor for 2 s and 100 Pa of each co-reactant for 10 s. optB88-vdW is close kin to rev-vdW-DF2, and RPBE has no dispersion, which can give a molecule a false barrier to landing. The model has only the film's own surface and buries free carbon only where a quantity says so, so it can miss the decomposition that ends a real window. It assumes that by-products never return, so that an uphill cycle can run, that a dose of Si or B limits itself, and that just one layer of a compound film can react in a cycle, and mixes freely. It also assumes that H and a co-reactant's own species don't crowd the precursor's, though in DFT's layers they do. Many windows rest on that, so a note gives rev-vdW-DF2's value with shared crowding where it differs. Each cycle has its own list of steps, whose choice can change a carbon-bearing precursor's growth hundreds of times, and decide whether there is any. A full layer can jam, since a step's products need their whole size in it, which can give a false lack of growth. Growth can be very sensitive to those sizes: making one residue 7% smaller cut one cycle's a hundredfold, and giving fragments that differ only in H their own sizes, in place of one, moved some onsets by over 200 K, in several functionals alike. Growth counts as the film's where it's near its composition, the precursor doesn't go on depositing with its residues, and no one foreign solid stays favoured, with over one atom a nm² of its foreign elements on the face, through all the doses (in unlimited growth, the precursor's) of the last cycle, or of most of the last ones where they swing. One usually is after some dose, so a real film may be impure. Growth doesn't count as self-limited where a longer dose of the precursor, or of a co-reactant with Al or Zn, was found to raise the deposit steeply, to several layers. All four functionals put every checked deposition from a halide, a carbonyl or RuO4 too far uphill, by about half of its enthalpy's mean size, so a lack of growth, or etching, may be false even where they agree. This model missed our pass mark against published processes (70% of each outcome right, and temperatures within 50 K, better than guessing their median and 75% in order). So did an earlier version, whose cases guided its changes. It ran at its own doses, on flat faces, and is fitted to no case, but wasn't built blind to any. Growth counted, self-limited or not, at any temperature that the paper tried, unless one foreign solid stayed favoured. The figures are rev-vdW-DF2's. Its new cases are too few for a pass. Of 6 processes that grew the metal, it grew it in 3, but all of those are just old cases with one more dose. In 6 that grew an oxide or a nitride, it grew no metal, but nothing else either. For 7 precursors, its temperatures of decomposition were a mean 219 K from the published ones (42% of the absolute temperature; +162 K with its sign), or 120 K (23%; +40 K) if their carbon can become graphite, against 85 K for guessing their median. Many of the published ones are only upper bounds, and one is disputed. On the old cases, which are no test of the changes, it grew the metal in 19 of the 24 that did (RPBE in 4, and rev-vdW-DF2 in 2 if every adsorbate crowds every other), and wrongly in 3 of the 11 that didn't. It was off by 78 K (16%; +58 K) in 18 lowest reported temperatures of growth, against 47 K for guessing, and by 267 K (50%; +255 K) in 8 of decomposition, or 126 K (24%; +37 K) with graphite, against 86 K. Temperatures outside 50 to 650 °C count as those ends, and without graphite 9 of the 15 precursors didn't decompose below 650 °C. Most of the processes that grew the metal burn the ligands of Ru, Rh or Ir, and none confirms the model's growth from a chloride, or of a silicide or an aluminide. The model also missed our pass mark on published processes for Co, Cu, Ni, Pt, W and four nitrides, with no silicide or aluminide among them. They were listed beforehand, but the model was then changed after runs on closely related cycles, and a few weren't calculated. In rev-vdW-DF2 it grew the metal in 13 of 15 that did (7 if every adsorbate crowds every other, and 4 in RPBE), though two of those were only a Cu precursor's own decomposition. The count stayed at 13 until more of nitrogen's steps were added, which made it 14, but that came after these results had been seen, so the gain is no test. It grew the metal in just 2 of 12 more that had been set aside as poorer tests. It grew a conducting nitride in 2 of 10 that did, and only from 450 °C. Of 28 that gave an oxide, another nitride or nothing, it wrongly grew the conductor in 11 (4 with that crowding), and nothing in 14. With O₂ or O₃ as the only co-reactant, all 12 processes of Co, Cu, Ni and W really gave oxides, but it gave the metal in 7. It was off by a mean 122 K (23% of the absolute temperature; +89 K with its sign) in 11 lowest reported temperatures of growth, most of all on the nitrides, against 79 K for guessing their median. In 11 temperatures of decomposition, many only bounds and none on Cu or Ni, it was off by 264 K (51%; +264 K), or 135 K (26%; +84 K) with graphite, against 66 K. Those figures count as 650 °C the 2 that didn't grow below that, and the 7 that didn't decompose (1 with graphite)."], "members": [{"member": "Si2Cl6 and then H2", "note": "At 550 to 625 °C in rev-vdW-DF2; 625 to 650 °C in r²SCAN+rVV10 the deposit's ratio of Si to Pt is over an eighth off 1, so some or all of it is another silicide or the metal, though it counts as PtSi. The precursor's carbon has no sink in the model's main runs, so any that stays shuts the face, and limits the growth by assumption. A lack of deposition by the precursor alone, or a window's upper end, is therefore no sign that it's stable. In the other limit, if its carbon can also become graphite with no barrier, which may be too easy, the precursor alone still stops up to 650 °C in rev-vdW-DF2. Other residues, or fragments that don't reach bare C, can still shut the face, so that is no sign of stability either. At 300 °C in rev-vdW-DF2, where no growth is given, Pt starts to deposit within 200 more cycles, though perhaps not as the pure film. A functional was run so long at one temperature at most, so growth may start late at others too. Near or below the simulated amounts of Pt* and O*, DFT's layers rebuild the face or react, so their saturation is unsure, and a real face may go on reacting.", "rev-vdW-DF2": 0.0, "r²SCAN+rVV10": 0.0, "optB88-vdW": 0.0, "RPBE": 0.0}, {"member": "Si2H6", "note": "The precursor's carbon has no sink in the model's main runs, so any that stays shuts the face, and limits the growth by assumption. A lack of deposition by the precursor alone, or a window's upper end, is therefore no sign that it's stable. In the other limit, if its carbon can also become graphite with no barrier, which may be too easy, the precursor alone still stops up to 650 °C in rev-vdW-DF2. Other residues, or fragments that don't reach bare C, can still shut the face, so that is no sign of stability either. Near or below the simulated amounts of O* and Si*, DFT's layers rebuild the face or react, so their saturation is unsure, and a real face may go on reacting.", "rev-vdW-DF2": 0.0, "r²SCAN+rVV10": 0.0, "optB88-vdW": 0.0, "RPBE": 0.0}, {"member": "Si3H8", "note": "The precursor's carbon has no sink in the model's main runs, so any that stays shuts the face, and limits the growth by assumption. A lack of deposition by the precursor alone, or a window's upper end, is therefore no sign that it's stable. In the other limit, if its carbon can also become graphite with no barrier, which may be too easy, the precursor alone still stops up to 650 °C in rev-vdW-DF2. Other residues, or fragments that don't reach bare C, can still shut the face, so that is no sign of stability either. Near or below the simulated amounts of O* and Si*, DFT's layers rebuild the face or react, so their saturation is unsure, and a real face may go on reacting.", "rev-vdW-DF2": 0.0, "r²SCAN+rVV10": 0.0, "optB88-vdW": 0.0, "RPBE": 0.0}, {"member": "SiCl4 and then H2", "note": "The precursor's carbon has no sink in the model's main runs, so any that stays shuts the face, and limits the growth by assumption. A lack of deposition by the precursor alone, or a window's upper end, is therefore no sign that it's stable. In the other limit, if its carbon can also become graphite with no barrier, which may be too easy, the precursor alone still stops up to 650 °C in rev-vdW-DF2. Other residues, or fragments that don't reach bare C, can still shut the face, so that is no sign of stability either. At 300 °C in rev-vdW-DF2, where no growth is given, Pt starts to deposit within 200 more cycles, though perhaps not as the pure film. A functional was run so long at one temperature at most, so growth may start late at others too. Near or below the simulated amounts of Pt* and O*, DFT's layers rebuild the face or react, so their saturation is unsure, and a real face may go on reacting.", "rev-vdW-DF2": 0.0, "r²SCAN+rVV10": 0.0, "optB88-vdW": 0.0, "RPBE": 0.0}, {"member": "SiH2Cl2", "note": "The precursor's carbon has no sink in the model's main runs, so any that stays shuts the face, and limits the growth by assumption. A lack of deposition by the precursor alone, or a window's upper end, is therefore no sign that it's stable. In the other limit, if its carbon can also become graphite with no barrier, which may be too easy, the precursor alone still stops up to 650 °C in rev-vdW-DF2. Other residues, or fragments that don't reach bare C, can still shut the face, so that is no sign of stability either. Near or below the simulated amounts of O*, DFT's layers rebuild the face or react, so their saturation is unsure, and a real face may go on reacting.", "rev-vdW-DF2": 0.0, "r²SCAN+rVV10": 0.0, "optB88-vdW": 0.0, "RPBE": 0.0}, {"member": "SiH2I2", "note": "The precursor's carbon has no sink in the model's main runs, so any that stays shuts the face, and limits the growth by assumption. A lack of deposition by the precursor alone, or a window's upper end, is therefore no sign that it's stable. In the other limit, if its carbon can also become graphite with no barrier, which may be too easy, the precursor alone still stops up to 650 °C in rev-vdW-DF2. Other residues, or fragments that don't reach bare C, can still shut the face, so that is no sign of stability either. Near or below the simulated amounts of O* and Si*, DFT's layers rebuild the face or react, so their saturation is unsure, and a real face may go on reacting.", "rev-vdW-DF2": 0.0, "r²SCAN+rVV10": 0.0, "optB88-vdW": 0.0, "RPBE": 0.0}, {"member": "SiH3CH3", "note": "The precursor's carbon has no sink in the model's main runs, so any that stays shuts the face, and limits the growth by assumption. A lack of deposition by the precursor alone, or a window's upper end, is therefore no sign that it's stable. In the other limit, if its carbon can also become graphite with no barrier, which may be too easy, the precursor alone still stops up to 650 °C in rev-vdW-DF2. Other residues, or fragments that don't reach bare C, can still shut the face, so that is no sign of stability either. Near or below the simulated amounts of O* and Si*, DFT's layers rebuild the face or react, so their saturation is unsure, and a real face may go on reacting.", "rev-vdW-DF2": 0.0, "r²SCAN+rVV10": 0.0, "optB88-vdW": 0.0, "RPBE": 0.0}, {"member": "SiH3Cl", "note": "The precursor's carbon has no sink in the model's main runs, so any that stays shuts the face, and limits the growth by assumption. A lack of deposition by the precursor alone, or a window's upper end, is therefore no sign that it's stable. In the other limit, if its carbon can also become graphite with no barrier, which may be too easy, the precursor alone still stops up to 650 °C in rev-vdW-DF2. Other residues, or fragments that don't reach bare C, can still shut the face, so that is no sign of stability either. Near or below the simulated amounts of O* and Si*, DFT's layers rebuild the face or react, so their saturation is unsure, and a real face may go on reacting.", "rev-vdW-DF2": 0.0, "r²SCAN+rVV10": 0.0, "optB88-vdW": 0.0, "RPBE": 0.0}, {"member": "SiH3N(CH3)2", "note": "The precursor's carbon has no sink in the model's main runs, so any that stays shuts the face, and limits the growth by assumption. A lack of deposition by the precursor alone, or a window's upper end, is therefore no sign that it's stable. In the other limit, if its carbon can also become graphite with no barrier, which may be too easy, the precursor alone still stops up to 650 °C in rev-vdW-DF2. Other residues, or fragments that don't reach bare C, can still shut the face, so that is no sign of stability either. Near or below the simulated amounts of O* and Si*, DFT's layers rebuild the face or react, so their saturation is unsure, and a real face may go on reacting.", "rev-vdW-DF2": 0.0, "r²SCAN+rVV10": 0.0, "optB88-vdW": 0.0, "RPBE": 0.0}, {"member": "SiH4", "note": "The precursor's carbon has no sink in the model's main runs, so any that stays shuts the face, and limits the growth by assumption. A lack of deposition by the precursor alone, or a window's upper end, is therefore no sign that it's stable. In the other limit, if its carbon can also become graphite with no barrier, which may be too easy, the precursor alone still stops up to 650 °C in rev-vdW-DF2. Other residues, or fragments that don't reach bare C, can still shut the face, so that is no sign of stability either. Near or below the simulated amounts of O* and Si*, DFT's layers rebuild the face or react, so their saturation is unsure, and a real face may go on reacting.", "rev-vdW-DF2": 0.0, "r²SCAN+rVV10": 0.0, "optB88-vdW": 0.0, "RPBE": 0.0}, {"member": "SiH4 and then H2", "note": "The precursor's carbon has no sink in the model's main runs, so any that stays shuts the face, and limits the growth by assumption. A lack of deposition by the precursor alone, or a window's upper end, is therefore no sign that it's stable. In the other limit, if its carbon can also become graphite with no barrier, which may be too easy, the precursor alone still stops up to 650 °C in rev-vdW-DF2. Other residues, or fragments that don't reach bare C, can still shut the face, so that is no sign of stability either. Near or below the simulated amounts of O* and Si*, DFT's layers rebuild the face or react, so their saturation is unsure, and a real face may go on reacting.", "rev-vdW-DF2": 0.0, "r²SCAN+rVV10": 0.0, "optB88-vdW": 0.0, "RPBE": 0.0}, {"member": "SiHCl3 and then H2", "note": "The precursor's carbon has no sink in the model's main runs, so any that stays shuts the face, and limits the growth by assumption. A lack of deposition by the precursor alone, or a window's upper end, is therefore no sign that it's stable. In the other limit, if its carbon can also become graphite with no barrier, which may be too easy, the precursor alone still stops up to 650 °C in rev-vdW-DF2. Other residues, or fragments that don't reach bare C, can still shut the face, so that is no sign of stability either. At 300 °C in rev-vdW-DF2, where no growth is given, Pt starts to deposit within 200 more cycles, though perhaps not as the pure film. A functional was run so long at one temperature at most, so growth may start late at others too. Near or below the simulated amounts of Pt* and O*, DFT's layers rebuild the face or react, so their saturation is unsure, and a real face may go on reacting.", "rev-vdW-DF2": 0.0, "r²SCAN+rVV10": 0.0, "optB88-vdW": 0.0, "RPBE": 0.0}], "agreement": {"margin": 25.0, "all methods but RPBE": {"on_each_member's_sign": {"agree": 0, "disagree": 0, "too_close_to_tell": 12}, "on_each_pair's_order": {"agree": 0, "disagree": 0, "too_close_to_tell": 66}}, "all methods": {"on_each_member's_sign": {"agree": 0, "disagree": 0, "too_close_to_tell": 12}, "on_each_pair's_order": {"agree": 0, "disagree": 0, "too_close_to_tell": 66}}, "r²SCAN+rVV10 against rev-vdW-DF2": {"on_each_member's_sign": {"agree": 0, "disagree": 0, "too_close_to_tell": 12}, "on_each_pair's_order": {"agree": 0, "disagree": 0, "too_close_to_tell": 66}, "mean_difference": 0.0, "mean_absolute_difference_as_percent_of_the_mean_size": null, "mean_absolute_difference_in_changes_between_members_as_percent_of_their_mean_size": null}, "optB88-vdW against rev-vdW-DF2": {"on_each_member's_sign": {"agree": 0, "disagree": 0, "too_close_to_tell": 12}, "on_each_pair's_order": {"agree": 0, "disagree": 0, "too_close_to_tell": 66}, "mean_difference": 0.0, "mean_absolute_difference_as_percent_of_the_mean_size": null, "mean_absolute_difference_in_changes_between_members_as_percent_of_their_mean_size": null}, "RPBE against rev-vdW-DF2": {"on_each_member's_sign": {"agree": 0, "disagree": 0, "too_close_to_tell": 12}, "on_each_pair's_order": {"agree": 0, "disagree": 0, "too_close_to_tell": 66}, "mean_difference": 0.0, "mean_absolute_difference_as_percent_of_the_mean_size": null, "mean_absolute_difference_in_changes_between_members_as_percent_of_their_mean_size": null}}}]}